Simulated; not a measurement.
{"series": "Adsorption of CH2F2 on monoclinic HfO₂(-111)", "what_changes": "how the surface is ended", "about": "These values are gathered from the members' own records, and the series may have further members that aren't given here. A pair of members is compared in the methods that have both. The methods disagree on it if two put it in opposite orders, each by more than any stated margin, and it's otherwise too close to tell if one is within that margin. Signs are counted likewise. A percentage is null where the mean size is within the margin. Agreement between methods doesn't show that they're right.", "quantities": [{"quantity": "adsorption energy, in eV", "methods_and_checks": ["Plane-wave PAW DFT, with one adsorbate in a periodic slab's cell. A learned potential proposed the poses, r²SCAN+rVV10 relaxed the best, and the other functionals took its lowest structure, which they relaxed again on metals and left as it was elsewhere, so another form may be lower in them. Each value is for the lowest structure found in which the adsorbate stays whole, counted from the clean slab and the free adsorbate, and is negative for binding. A member that reacted in every start, or in effect in its lowest structure, is missing. Reactions weren't searched for and no barrier was calculated, so a member with no remark on a lower product may be only metastable too. Members can also differ in their cell, as each one's coverage shows, and unlike surfaces in their slab's thickness and in how fully they're ended."], "members": [{"member": "bare monoclinic HfO₂(-111)", "note": "0.8 per nm²; F bonded to the surface's Hf at 2.47 Å; its class is unchecked against measurements", "r²SCAN+rVV10": -0.88, "rev-vdW-DF2": -0.65, "RPBE-D3": -0.45, "HSE06-D3": -0.7, "ωB97M-V": -0.88}, {"member": "fluorinated monoclinic HfO₂(-111), with 18.3 F per nm²", "note": "0.8 per nm²; F bonded to the surface's Hf at 2.41 Å; counted from a metastable form of the clean slab; its class is unchecked against measurements", "r²SCAN+rVV10": -0.53, "rev-vdW-DF2": -0.33, "RPBE-D3": -0.11, "HSE06-D3": -0.4, "ωB97M-V": -0.54}, {"member": "hydroxylated monoclinic HfO₂(-111), with 2.3 terminal OH and 2.3 bridging OH per nm²", "note": "0.8 per nm²; F bonded to the surface's Hf at 2.37 Å; its class is unchecked against measurements", "r²SCAN+rVV10": -0.77, "rev-vdW-DF2": -0.6, "RPBE-D3": -0.49, "HSE06-D3": -0.65, "ωB97M-V": -0.78}], "agreement": {"margin": 0.05, "all methods": {"on_each_member's_sign": {"agree": 3, "disagree": 0}, "on_each_pair's_order": {"agree": 2, "disagree": 0, "too_close_to_tell": 1}}, "rev-vdW-DF2 against r²SCAN+rVV10": {"on_each_member's_sign": {"agree": 3, "disagree": 0}, "on_each_pair's_order": {"agree": 2, "disagree": 0, "too_close_to_tell": 1}, "mean_difference": 0.2, "mean_absolute_difference_as_percent_of_the_mean_size": 27.5, "mean_absolute_difference_in_changes_between_members_as_percent_of_their_mean_size": 17.1}, "RPBE-D3 against r²SCAN+rVV10": {"on_each_member's_sign": {"agree": 3, "disagree": 0}, "on_each_pair's_order": {"agree": 2, "disagree": 0, "too_close_to_tell": 1}, "mean_difference": 0.377, "mean_absolute_difference_as_percent_of_the_mean_size": 51.8, "mean_absolute_difference_in_changes_between_members_as_percent_of_their_mean_size": 42.9}, "HSE06-D3 against r²SCAN+rVV10": {"on_each_member's_sign": {"agree": 3, "disagree": 0}, "on_each_pair's_order": {"agree": 2, "disagree": 0, "too_close_to_tell": 1}, "mean_difference": 0.143, "mean_absolute_difference_as_percent_of_the_mean_size": 19.7, "mean_absolute_difference_in_changes_between_members_as_percent_of_their_mean_size": 17.1}, "ωB97M-V against r²SCAN+rVV10": {"on_each_member's_sign": {"agree": 3, "disagree": 0}, "on_each_pair's_order": {"agree": 3, "disagree": 0}, "mean_difference": -0.00667, "mean_absolute_difference_as_percent_of_the_mean_size": 0.9, "mean_absolute_difference_in_changes_between_members_as_percent_of_their_mean_size": 2.9}}}]}